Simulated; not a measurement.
{"title": "Diffusion of Cu through ε-TaN, as an interstitial", "series": ["Cu in conducting nitrides, between the sites", "Guests in ε-TaN, between the sites"], "method": "Plane-wave PAW DFT in our DFT code, in a neutral periodic cell of the ideal crystal, of fixed size, at 0 K, with no zero-point energy or spin–orbit coupling. The learned potential PET-OMat-S 1.0 proposed starting structures, and gives none of the values. r²SCAN relaxed them with quicker settings: a 2×2×2 k-mesh, a smearing of 0.2 eV, coarser grids, larger cores for a host's late metals, and plane waves that fade out around 390 eV. r²SCAN's energies are single points at those structures, on a 5×4×4 mesh (interpolated from a coarser one) with that cutoff at 510 eV and a search for lower electronic and magnetic states, and are extrapolated from a smearing of 0.1 eV to none. PBEsol, RPBE and optB86b-vdW gave single points on the coarse mesh, with spin only where r²SCAN has moments and with those structures stretched to each one's own lattice, and take r²SCAN's correction for the mesh. HSE06 did likewise at r²SCAN's lattice, for r²SCAN's lowest form and highest saddle alone, though a hybrid on so coarse a mesh is unreliable in a conductor. Tantalum has 13 valence electrons.", "search": "The potential found 10 forms and tried 60 paths between them. r²SCAN then made 14 relaxations, screened the saddles that could matter by single points, and made 9 climbing-image elastic bands, from bent starts. No saddle's vibrations were calculated. The search lets the guest push out a host atom that stays near, but adds no other defect to the ideal crystal. This is diffusion through the perfect lattice, while in a real film grain boundaries are often much faster.", "definitions": "The migration barrier is the highest saddle of the lowest path found on which the guest can travel without end, over the defect's lowest form. The highest saddle over the guest's own element is the solution energy plus the barrier. The guest comes from face-centred cubic Cu. A relaxation volume is by how much the defect would swell the crystal at a fixed shape (which the bulk modulus also assumes), and directions are on the conventional cell's three axes.", "known_errors": "Interstitials' barriers in compounds haven't been checked against measurements. In tests, a final mesh 1.6 times as dense moved 9 barriers by 0.01 eV on average (0.4% of their size, and 0.03 eV at most), and 21 vacancies' formation energies by 0.03 eV on average (1.4% of their size, and 0.13 eV at most). Cells of twice the size moved 14 barriers by 0.09 eV on average (3.0% of their size, and 0.39 eV at most), and 12 vacancies' formation energies by 0.07 eV on average (2.3% of their size, and 0.29 eV at most). VASP in our DFT code's place moved 7 barriers by 0.01 eV on average (0.3% of their size, and 0.02 eV at most), and 4 vacancies' formation energies by 0.01 eV on average (0.3% of their size, and 0.02 eV at most). The search can miss a lower path or form. Of 53 routes that a test searched again, twice as hard and with other potentials, 4 ended with a saddle or a resting form over 0.1 eV lower, and 2 with one that much higher, by up to 23% of the barrier. ", "host": {"name": "ε-TaN", "structure": "the hexagonal ε phase", "space_group": "P-62m (189)", "r²SCAN lattice constants, Å": [5.201, 5.201, 2.909], "r²SCAN bulk modulus, GPa": 324, "supercell": "270 sites, at least 14.55 Å from their images", "formation energy, eV per atom": {"r²SCAN": -1.35, "PBEsol": -1.34, "RPBE": -0.98, "optB86b-vdW": -1.34}, "r²SCAN mean Bader charges, e": {"Ta": 1.72, "N": -1.72}, "r²SCAN chemical potentials, in eV from the pure elements'": {"Ta-rich": {"Ta": 0.0, "N": -2.7}, "N-rich": {"Ta": -2.7, "N": 0.0}}}, "values": {"migration barrier, eV": {"r²SCAN": 2.18, "PBEsol": 2.15, "RPBE": 2.22, "optB86b-vdW": 2.2, "HSE06": 2.12}, "solution energy, eV": {"r²SCAN": 7.06, "PBEsol": 6.85, "RPBE": 6.72, "optB86b-vdW": 6.78}, "highest saddle over the guest's own element, eV": {"r²SCAN": 9.25, "PBEsol": 9.0, "RPBE": 8.94, "optB86b-vdW": 8.98}, "directions": "That barrier is for travel along [0 0 1] or any equivalent.", "migration barrier in all three dimensions, eV": {"r²SCAN": 2.84, "PBEsol": 2.9, "RPBE": 2.67, "optB86b-vdW": 2.8}, "with the guest never resting on a host atom's site": {"lowest such form over the lowest of all, eV": {"r²SCAN": 0.54, "PBEsol": 0.65, "RPBE": 0.71, "optB86b-vdW": 0.61}, "migration barrier from that form, eV": {"r²SCAN": 1.65, "PBEsol": 1.5, "RPBE": 1.51, "optB86b-vdW": 1.59}}, "agreement": "r²SCAN, PBEsol, RPBE and optB86b-vdW put the migration barrier from 2.15 to 2.22 eV, a spread of 3% of r²SCAN's value."}, "rates": {"about": "Each is log₁₀ of a rate in s⁻¹, as ν exp(−E/kT) with that functional's energy. ν is 3.3 THz, the frequency in a sine-shaped well of the limiting hop's r²SCAN height, length and mass. That leaves out the entropy and the number of equivalent hops, which can add two or more decades, and an error of 0.1 eV is 0.75 decades at 400 °C.", "one interstitial's passages over the highest saddle": {"100 °C": {"r²SCAN": -17.0, "PBEsol": -16.5, "RPBE": -17.4, "optB86b-vdW": -17.2}, "400 °C": {"r²SCAN": -3.8, "PBEsol": -3.6, "RPBE": -4.1, "optB86b-vdW": -3.9}, "800 °C": {"r²SCAN": 2.3, "PBEsol": 2.4, "RPBE": 2.1, "optB86b-vdW": 2.2}}}, "the lowest form, in r²SCAN": {"form": "The guest is on a site of N, 0.18 Å from its centre. An atom of N lies off the sites, 1.94 Å from the guest.", "guest's nearest atoms' distances, Å": {"N": [1.94], "Ta": [2.27, 2.34, 2.34, 2.37, 2.37]}, "guest's Bader charge, e": -0.78, "guest's Bader volume, Å³": 12.5, "guest's moment, μB": 0.0, "relaxation volume, Å³": 15.7, "atoms around the guest (x y z from it, Å)": "N 1.41 -0.51 1.23; Ta 1.07 -2.00 -0.13; Ta 1.00 1.54 1.45; Ta -1.77 -0.18 -1.52; Ta 0.98 1.49 -1.57; Ta -1.86 -0.18 1.46; N 2.56 1.20 -0.11; N -2.33 -1.68 -0.05; N -0.22 0.16 2.93; N 0.40 2.94 -0.05; N -2.77 1.06 -0.04; N -0.12 0.16 -2.99; Ta -1.65 2.79 -0.05; Ta 0.84 -1.64 2.85; Ta 0.90 -1.64 -2.94"}, "the highest saddle, in r²SCAN": {"on a hop in which": "the guest moves 3.4 Å", "guest's nearest atoms' distances, Å": {"N": [1.78, 1.92, 1.93], "Ta": [2.12]}, "guest's Bader charge, e": -0.06, "guest's Bader volume, Å³": 9.7, "guest's moment, μB": 0.0, "relaxation volume, Å³": 15.0, "atoms around the guest (x y z from it, Å)": "N -1.78 0.01 0.00; N 0.69 -1.79 0.00; N 0.69 1.80 0.00; Ta 2.12 0.00 0.00; Ta -1.05 -1.59 -1.51; Ta -1.05 -1.59 1.51; Ta -1.05 1.59 1.51; Ta -1.05 1.59 -1.51; N -1.56 0.00 2.91; N -1.56 0.00 -2.91; Ta 1.69 0.00 2.90; Ta 1.69 0.00 -2.90; N -2.00 -2.77 0.00; N -2.00 2.78 0.00; N 0.63 -1.75 2.89; N 0.63 -1.75 -2.89; N 0.63 1.76 2.89; N 0.63 1.76 -2.89"}, "path": {"about": "Energies here are r²SCAN's with the quicker settings, over form A, which is the lowest with the final ones. These hops can be repeated without end, and each round advances the guest by 2.91 Å along [0 0 1] on average.", "forms": {"A": {"energy, eV": 0.0, "form": "The guest is on a site of N, 0.18 Å from its centre. An atom of N lies off the sites, 1.94 Å from the guest."}, "B": {"energy, eV": 0.65, "form": "The guest lies off the sites, 1.77 Å from the nearest."}}, "hops": [{"from": "B", "to": "B", "in which": "the guest moves 3.4 Å", "top, eV": 2.31}]}, "run_times": ["r²SCAN relaxation of the perfect supercell, in our DFT code (270 atoms): 568 s on 16 vCPUs (AMD EPYC).", "r²SCAN single points at the full cutoff, on the fine mesh with a search for lower electronic states, and on the coarse mesh, in our DFT code (270 atoms): 63 s on one H200.", "single points in PBEsol, RPBE, optB86b-vdW, in our DFT code, 2 runs (270 to 271 atoms): 1,193 to 27,098 s each on 8 vCPUs (AMD EPYC, Intel Xeon).", "relaxations of a reference crystal or molecule in each functional, in our DFT code, 8 runs (1 to 6 atoms): 5 to 84 s each on 8 vCPUs (AMD EPYC, Intel Xeon).", "a search for forms and paths with the learned potential PET-OMat-S 1.0, which only proposes structures (271 atoms): 4,473 s on 8 vCPUs (AMD EPYC).", "a stretch of the search for the lowest path, which is many r²SCAN relaxations and elastic bands, in our DFT code, 12 runs (271 atoms): 3 to 6,056 s each on 16 vCPUs (AMD EPYC, Intel Xeon).", "r²SCAN single points at the full cutoff, on the fine mesh with a search for lower electronic states, and on the coarse mesh, in our DFT code, 6 runs (271 atoms): 56 to 86 s each on one H100.", "single points in HSE06, in our DFT code (271 atoms): 253 s on one H100."]}